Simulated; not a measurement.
{"series": "Adsorption of compounds of B on β-Si₃N₄(0001) with 6.0 NH₂ and 6.0 NH per nm²", "what_changes": "the ligands", "about": "These values are gathered from the members' own records, and the series may have further members that aren't given here. A pair of members is compared in the methods that have both. The methods disagree on it if two put it in opposite orders, each by more than any stated margin, and it's otherwise too close to tell if one is within that margin. Signs are counted likewise. A percentage is null where the mean size is within the margin. Agreement between methods doesn't show that they're right.", "quantities": [{"quantity": "adsorption energy, in eV", "methods_and_checks": ["Plane-wave PAW DFT, with one adsorbate in a periodic slab's cell. A learned potential proposed the poses, r²SCAN+rVV10 relaxed the best, and the other functionals took its lowest structure, which they relaxed again on metals and left as it was elsewhere, so another form may be lower in them. Each value is for the lowest structure found in which the adsorbate stays whole, counted from the clean slab and the free adsorbate, and is negative for binding. A member that reacted in every start, or in effect in its lowest structure, is missing. Reactions weren't searched for and no barrier was calculated, so a member with no remark on a lower product may be only metastable too. Members can also differ in their cell, as each one's coverage shows, and unlike surfaces in their slab's thickness and in how fully they're ended."], "members": [{"member": "BH3", "note": "0.7 per nm²; B bonded to the surface's N at 1.63 Å; counted from the monomer, though its vapour can be largely dimers; its class is unchecked against measurements", "r²SCAN+rVV10": -1.76, "rev-vdW-DF2": -1.69, "RPBE-D3": -1.72, "HSE06-D3": -1.83, "ωB97M-V": -1.69}, {"member": "BF3", "note": "0.7 per nm²; B bonded to the surface's N at 1.62 Å, hydrogen-bonded; its class is unchecked against measurements", "r²SCAN+rVV10": -1.49, "rev-vdW-DF2": -1.34, "RPBE-D3": -1.31, "HSE06-D3": -1.44, "ωB97M-V": -1.44}, {"member": "BCl3", "note": "0.7 per nm²; B bonded to the surface's N at 1.57 Å, hydrogen-bonded; its class is unchecked against measurements", "r²SCAN+rVV10": -1.67, "rev-vdW-DF2": -1.53, "RPBE-D3": -1.55, "HSE06-D3": -1.82, "ωB97M-V": -1.73}, {"member": "BMe3", "note": "0.7 per nm²; B bonded to the surface's N at 1.69 Å; its class is unchecked against measurements", "r²SCAN+rVV10": -0.86, "rev-vdW-DF2": -0.8, "RPBE-D3": -0.87, "HSE06-D3": -0.96, "ωB97M-V": -0.89}], "agreement": {"margin": 0.05, "all methods": {"on_each_member's_sign": {"agree": 4, "disagree": 0}, "on_each_pair's_order": {"agree": 5, "disagree": 0, "too_close_to_tell": 1}}, "rev-vdW-DF2 against r²SCAN+rVV10": {"on_each_member's_sign": {"agree": 4, "disagree": 0}, "on_each_pair's_order": {"agree": 6, "disagree": 0}, "mean_difference": 0.105, "mean_absolute_difference_as_percent_of_the_mean_size": 7.3, "mean_absolute_difference_in_changes_between_members_as_percent_of_their_mean_size": 11.8}, "RPBE-D3 against r²SCAN+rVV10": {"on_each_member's_sign": {"agree": 4, "disagree": 0}, "on_each_pair's_order": {"agree": 6, "disagree": 0}, "mean_difference": 0.0825, "mean_absolute_difference_as_percent_of_the_mean_size": 6.1, "mean_absolute_difference_in_changes_between_members_as_percent_of_their_mean_size": 22.6}, "HSE06-D3 against r²SCAN+rVV10": {"on_each_member's_sign": {"agree": 4, "disagree": 0}, "on_each_pair's_order": {"agree": 5, "disagree": 0, "too_close_to_tell": 1}, "mean_difference": -0.0675, "mean_absolute_difference_as_percent_of_the_mean_size": 6.4, "mean_absolute_difference_in_changes_between_members_as_percent_of_their_mean_size": 21.9}, "ωB97M-V against r²SCAN+rVV10": {"on_each_member's_sign": {"agree": 4, "disagree": 0}, "on_each_pair's_order": {"agree": 5, "disagree": 0, "too_close_to_tell": 1}, "mean_difference": 0.0075, "mean_absolute_difference_as_percent_of_the_mean_size": 3.6, "mean_absolute_difference_in_changes_between_members_as_percent_of_their_mean_size": 16.3}}}]}